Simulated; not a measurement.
{"formula": "MgSb", "space_group": "Pbca", "property": "infrared spectrum", "method": {"name": "r²SCAN+rVV10, from the harmonic vibrations at Γ and the Born charges, with the response to a field in r²SCAN", "program": "dft", "known_error": "In our tests of r²SCAN on 200 measured infrared and Raman lines of 41 crystals, half of the frequencies were within 1.6% and nine in ten within 7%, soft ones worst, but no intensity was compared with a measurement."}, "notes": ["By symmetry, the optical modes are 6Ag + 6B1g + 6B2g + 6B3g, seen in Raman spectra alone; 5B1u + 5B2u + 5B3u, seen in infrared spectra alone; and 6Au, seen in neither.", "Only a few kinds of bond are examined in naming a mode's motion, so it may also stretch others.", "The lines are at their harmonic, transverse frequencies. Stability away from Γ wasn't calculated. Intensities are areas, averaged over directions and for a mole of the formula as it's written. A relative one has the largest as 100, and is null where symmetry forbids the line. Brackets give the direction of the field that is absorbed. Only the main shares of the kinetic energy are given.", "The values leave out spin–orbit coupling.", "The remaining notes are on the crystal's structure and ground state.", "Without spin–orbit coupling, a narrow gap in r²SCAN+rVV10 of a compound of Sb, Te, Hg or Tl can be too wide as well as too narrow."], "caution": "Some of these results are doubtful; see the notes after them.", "structure": {"cell": {"a": 6.295, "b": 8.444, "c": 8.501}, "sites": [["Mg", "8c", 0.0302, 0.1227, 0.1439], ["Sb", "8c", 0.1534, 0.5742, 0.9016]], "relaxed_in": "r²SCAN+rVV10", "starting_structure": "a guess, made by putting other elements into another crystal's structure, and relaxing or resizing it with learned potentials"}, "values": {"infrared_active_lines": 15, "strongest_line_cm-1": 212, "its_intensity_km_per_mol": 187, "total_intensity_km_per_mol": 666, "highest_polar_longitudinal_frequency_cm-1": 286, "lines": [{"frequency_cm-1": 33, "symmetry": "Au", "relative_intensity": null, "raman_active": false, "kinetic_energy": "Sb 85%"}, {"frequency_cm-1": 46, "symmetry": "B2u (∥ b)", "relative_intensity": 3, "raman_active": false, "kinetic_energy": "Sb 86%"}, {"frequency_cm-1": 49, "symmetry": "Ag", "relative_intensity": null, "raman_active": true, "kinetic_energy": "Sb 81%, Mg 19%"}, {"frequency_cm-1": 55, "symmetry": "B1u (∥ c)", "relative_intensity": 3, "raman_active": false, "kinetic_energy": "Sb 80%, Mg 20%"}, {"frequency_cm-1": 58, "symmetry": "B1g", "relative_intensity": null, "raman_active": true, "kinetic_energy": "Sb 83%, Mg 17%"}, {"frequency_cm-1": 59, "symmetry": "Au", "relative_intensity": null, "raman_active": false, "kinetic_energy": "Sb 85%"}, {"frequency_cm-1": 64, "symmetry": "B3u (∥ a)", "relative_intensity": 0, "raman_active": false, "kinetic_energy": "Sb 92%"}, {"frequency_cm-1": 65, "symmetry": "B1u (∥ c)", "relative_intensity": 0, "raman_active": false, "kinetic_energy": "Sb 85%"}, {"frequency_cm-1": 68, "symmetry": "B2g", "relative_intensity": null, "raman_active": true, "kinetic_energy": "Sb 82%, Mg 18%"}, {"frequency_cm-1": 81, "symmetry": "Au", "relative_intensity": null, "raman_active": false, "kinetic_energy": "Sb 87%"}, {"frequency_cm-1": 86, "symmetry": "B3g", "relative_intensity": null, "raman_active": true, "kinetic_energy": "Sb 85%, Mg 15%"}, {"frequency_cm-1": 92, "symmetry": "Ag", "relative_intensity": null, "raman_active": true, "kinetic_energy": "Sb 82%, Mg 18%"}, {"frequency_cm-1": 96, "symmetry": "B2u (∥ b)", "relative_intensity": 0, "raman_active": false, "kinetic_energy": "Sb 89%"}, {"frequency_cm-1": 111, "symmetry": "B3g", "relative_intensity": null, "raman_active": true, "kinetic_energy": "Sb 90%"}, {"frequency_cm-1": 113, "symmetry": "B1g", "relative_intensity": null, "raman_active": true, "kinetic_energy": "Sb 82%, Mg 18%"}, {"frequency_cm-1": 120, "symmetry": "B3u (∥ a)", "relative_intensity": 3, "raman_active": false, "kinetic_energy": "Sb 98%"}, {"frequency_cm-1": 126, "symmetry": "B2g", "relative_intensity": null, "raman_active": true, "kinetic_energy": "Sb 98%"}, {"frequency_cm-1": 148, "symmetry": "B3u (∥ a)", "relative_intensity": 23, "raman_active": false, "kinetic_energy": "Mg 97%"}, {"frequency_cm-1": 151, "symmetry": "Ag", "relative_intensity": null, "raman_active": true, "kinetic_energy": "Mg 52%, Sb 48%"}, {"frequency_cm-1": 151, "symmetry": "B2u (∥ b)", "relative_intensity": 16, "raman_active": false, "kinetic_energy": "Mg 85%, Sb 15%"}, {"frequency_cm-1": 155, "symmetry": "Au", "relative_intensity": null, "raman_active": false, "kinetic_energy": "Mg 87%"}, {"frequency_cm-1": 159, "symmetry": "B2g", "relative_intensity": null, "raman_active": true, "kinetic_energy": "Sb 89%", "motion": "stretches Sb–Sb"}, {"frequency_cm-1": 160, "symmetry": "B3g", "relative_intensity": null, "raman_active": true, "kinetic_energy": "Sb 95%", "motion": "stretches Sb–Sb"}, {"frequency_cm-1": 163, "symmetry": "B1g", "relative_intensity": null, "raman_active": true, "kinetic_energy": "Sb 98%", "motion": "stretches Sb–Sb"}, {"frequency_cm-1": 170, "symmetry": "B1u (∥ c)", "relative_intensity": 46, "raman_active": false, "kinetic_energy": "Mg 70%, Sb 30%", "motion": "stretches Mg–Sb"}, {"frequency_cm-1": 175, "symmetry": "Ag", "relative_intensity": null, "raman_active": true, "kinetic_energy": "Sb 54%, Mg 46%"}, {"frequency_cm-1": 181, "symmetry": "B1g", "relative_intensity": null, "raman_active": true, "kinetic_energy": "Mg 81%, Sb 19%", "motion": "stretches Mg–Sb"}, {"frequency_cm-1": 197, "symmetry": "B3g", "relative_intensity": null, "raman_active": true, "kinetic_energy": "Mg 86%", "motion": "stretches Mg–Sb"}, {"frequency_cm-1": 200, "symmetry": "B2g", "relative_intensity": null, "raman_active": true, "kinetic_energy": "Mg 86%", "motion": "stretches Mg–Sb"}, {"frequency_cm-1": 205, "symmetry": "B2u (∥ b)", "relative_intensity": 0, "raman_active": false, "kinetic_energy": "Mg 89%", "motion": "stretches Mg–Sb"}, {"frequency_cm-1": 212, "symmetry": "B3u (∥ a)", "relative_intensity": 100, "raman_active": false, "kinetic_energy": "Mg 83%, Sb 17%", "motion": "stretches Mg–Sb"}, {"frequency_cm-1": 219, "symmetry": "B2g", "relative_intensity": null, "raman_active": true, "kinetic_energy": "Mg 96%", "motion": "stretches Mg–Sb"}, {"frequency_cm-1": 224, "symmetry": "B1u (∥ c)", "relative_intensity": 34, "raman_active": false, "kinetic_energy": "Mg 84%, Sb 16%", "motion": "stretches Mg–Sb"}, {"frequency_cm-1": 227, "symmetry": "Au", "relative_intensity": null, "raman_active": false, "kinetic_energy": "Mg 85%, Sb 15%", "motion": "stretches Mg–Sb"}, {"frequency_cm-1": 229, "symmetry": "B3g", "relative_intensity": null, "raman_active": true, "kinetic_energy": "Mg 94%", "motion": "stretches Mg–Sb"}, {"frequency_cm-1": 229, "symmetry": "Ag", "relative_intensity": null, "raman_active": true, "kinetic_energy": "Mg 83%, Sb 17%", "motion": "stretches Mg–Sb"}, {"frequency_cm-1": 241, "symmetry": "B1g", "relative_intensity": null, "raman_active": true, "kinetic_energy": "Mg 85%, Sb 15%", "motion": "stretches Mg–Sb"}, {"frequency_cm-1": 253, "symmetry": "B3u (∥ a)", "relative_intensity": 7, "raman_active": false, "kinetic_energy": "Mg 93%", "motion": "stretches Mg–Sb"}, {"frequency_cm-1": 254, "symmetry": "Au", "relative_intensity": null, "raman_active": false, "kinetic_energy": "Mg 86%", "motion": "stretches Mg–Sb"}, {"frequency_cm-1": 258, "symmetry": "B2u (∥ b)", "relative_intensity": 96, "raman_active": false, "kinetic_energy": "Mg 85%, Sb 15%", "motion": "stretches Mg–Sb"}, {"frequency_cm-1": 259, "symmetry": "B2g", "relative_intensity": null, "raman_active": true, "kinetic_energy": "Mg 87%", "motion": "stretches Mg–Sb"}, {"frequency_cm-1": 261, "symmetry": "Ag", "relative_intensity": null, "raman_active": true, "kinetic_energy": "Mg 83%, Sb 17%", "motion": "stretches Mg–Sb"}, {"frequency_cm-1": 263, "symmetry": "B1u (∥ c)", "relative_intensity": 25, "raman_active": false, "kinetic_energy": "Mg 95%", "motion": "stretches Mg–Sb"}, {"frequency_cm-1": 270, "symmetry": "B3g", "relative_intensity": null, "raman_active": true, "kinetic_energy": "Mg 89%", "motion": "stretches Mg–Sb"}, {"frequency_cm-1": 281, "symmetry": "B1g", "relative_intensity": null, "raman_active": true, "kinetic_energy": "Mg 98%", "motion": "stretches Mg–Sb"}]}, "ground_state": {"method": "r²SCAN+rVV10", "program": "dft", "energy_above_hull_meV_per_atom": 44, "magnetic_order": "none"}, "notes_on_the_results": {"notes": ["The second strongest line, at 258 cm⁻¹, is 96% as strong as the strongest, so a small error could make them change places.", "The Born charges, as means over directions and each element's atoms, are 2.11 for Mg and −2.11 for Sb. A line's dipole needn't follow from the mean Born charges, since their principal values run from −2.84 to −1.20 for Sb."]}, "run_times": {"this_property": ["r²SCAN+rVV10 finite-difference Γ-point phonons with their ground state (16 atoms, 54 k-points): 2.1 min on 16 vCPUs (Intel Xeon).", "r²SCAN DFPT permittivity and Born charges with their ground state (16 atoms, 54 k-points, 250-point k-mesh for the density and further k-points of its own for the field's response): 4.5 min on 16 vCPUs (Intel Xeon).", "Together these used 1.7 vCPU-hours."]}}